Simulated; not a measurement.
{"title": "Ordered monolayers of R–C≡CH (R = octadecyl) on bare TiN(100)", "method": "Plane-wave PAW DFT in VASP 6.6.1, at 0 K with no vibrations. rev-vdW-DF2 relaxed the structures, and r²SCAN+rVV10, optB88-vdW and BEEF-vdW are single points on those. The three vdW-DFs use VASP's recommended PAW datasets at 500 eV, and r²SCAN+rVV10 harder ones at 600 eV. The single points have real-space projectors, a dipole correction and on a metal a finer mesh of k-points than the relaxations. Smearing is Gaussian, of 0.15 eV on a metal and otherwise 0.03, and energies are extrapolated to none. At each density, rigid molecules with extended chains were packed from random starts, the learned potential PET-MAD-S with D3 relaxed and varied the best of those, and DFT relaxed the lowest few. The free molecule is the lowest of up to four conformers, with its chain extended.", "known_errors": "This kind of calculation missed our marks against measured monolayers, each of which was compared at its measured density, or else at the one with the lowest energy per molecule. For 33 layers the change of work function was off by 0.5 to 0.6 eV (69 to 87%, by the functional), mostly too negative, which is about as poor as guessing one value. Only 8 of those were measured from a clean face, and there rev-vdW-DF2 was off by 0.4 eV (56%). The tilts of 22 were off by 23° (109%), mostly too large. The thicknesses of 13 were off by 18%, and the densities of 18 by 19%, both mostly too small. The energies are unchecked. A second, harder search of 55 random layers found a packing over 0.1 eV lower for 3 of them, by up to 0.3 eV (16%). It moved their changes of work function, which depend strongly on the packing, by about 0.14 eV (12%) on average, and by up to 1.6 eV. Finer k-points moved 16 layers' energies by at most 0.02 eV (0.3% on average). The layer is a perfect crystal with at most three molecules in its cell, on a flat face. So small a cell can space the heads unevenly, which overstates a layer's crowding. A real layer has disordered chains, domains and pinholes, and may rebuild the face, as thiolates do on Cu, Ag and Au by binding adatoms. The search started from the stated form of the head, with acidic protons free to move, so another form may be lower. No barrier to forming the layer, or to its falling apart, was calculated. The energies leave out the entropy that a gas loses on binding, and any solvent, so they don't by themselves say which density forms. ", "face": {"name": "bare TiN(100)", "made": "The slab was cut from the bulk crystal, with 4 atomic layers. The lowest 2 are held at the bulk's places. It keeps the lattice constants of r²SCAN+rVV10, and was relaxed again in each layer's own cell."}, "molecule": {"formula": "C₂₀H₃₈", "smiles": "C#CCCCCCCCCCCCCCCCCCC", "R": "octadecyl"}, "equation": "R–C≡CH → RCC* + ½ H₂", "notation": "* marks what is on the face, and a negative energy is downhill from the clean face and the gas. A tilt is from the face's normal, and the thickness runs from the clean face's highest atom to each molecule's highest, both other than H, and is averaged over the cell's molecules. The change of work function is that of the vacuum level over the face, against that under the slab.", "layers": [{"molecules_per_nm²": 4.48, "area_per_molecule_Å²": 22.3, "molecules_in_the_cell": 2, "k_points": "4×10", "energy_of_the_equation_per_molecule_eV": {"rev-vdW-DF2": -1.8, "r²SCAN+rVV10": -1.96, "optB88-vdW": -2.52, "BEEF-vdW": -1.58}, "energy_per_area_in_rev-vdW-DF2_eV_per_nm²": -8.1, "change_of_work_function_eV": {"rev-vdW-DF2": 0.63, "r²SCAN+rVV10": 0.81, "optB88-vdW": 0.69, "BEEF-vdW": 0.79}, "work_function_of_the_clean_slab_eV": {"rev-vdW-DF2": 3.19, "r²SCAN+rVV10": 2.78, "optB88-vdW": 3.19, "BEEF-vdW": 3.14}, "tilt_of_each_tail_degrees": [37, 36], "thickness_Å": 21.7, "gauche_bonds_within_the_cell's_tails": 0, "each_molecule's_bonds_to_the_face_Å": ["C–Ti 2.07", "C–Ti 2.07"], "packings_relaxed_with_the_potential": 80, "DFT's_other_packings_above_it_eV_per_molecule": [0.02, 0.02]}, {"molecules_per_nm²": 3.74, "area_per_molecule_Å²": 26.8, "molecules_in_the_cell": 1, "k_points": "7×10", "energy_of_the_equation_per_molecule_eV": {"rev-vdW-DF2": -1.77, "r²SCAN+rVV10": -1.99, "optB88-vdW": -2.5, "BEEF-vdW": -1.37}, "energy_per_area_in_rev-vdW-DF2_eV_per_nm²": -6.6, "change_of_work_function_eV": {"rev-vdW-DF2": 0.8, "r²SCAN+rVV10": 0.96, "optB88-vdW": 0.85, "BEEF-vdW": 0.93}, "work_function_of_the_clean_slab_eV": {"rev-vdW-DF2": 3.2, "r²SCAN+rVV10": 2.8, "optB88-vdW": 3.21, "BEEF-vdW": 3.15}, "tilt_of_each_tail_degrees": [50], "thickness_Å": 17.6, "gauche_bonds_within_the_cell's_tails": 0, "each_molecule's_bonds_to_the_face_Å": ["C–Ti 2.08"], "packings_relaxed_with_the_potential": 58, "DFT's_other_packings_above_it_eV_per_molecule": [0.0, 0.01]}, {"molecules_per_nm²": 3.2, "area_per_molecule_Å²": 31.2, "molecules_in_the_cell": 2, "k_points": "5×6", "energy_of_the_equation_per_molecule_eV": {"rev-vdW-DF2": -1.83, "r²SCAN+rVV10": -2.03, "optB88-vdW": -2.53, "BEEF-vdW": -1.33}, "energy_per_area_in_rev-vdW-DF2_eV_per_nm²": -5.9, "change_of_work_function_eV": {"rev-vdW-DF2": 0.73, "r²SCAN+rVV10": 0.88, "optB88-vdW": 0.76, "BEEF-vdW": 0.83}, "work_function_of_the_clean_slab_eV": {"rev-vdW-DF2": 3.19, "r²SCAN+rVV10": 2.79, "optB88-vdW": 3.2, "BEEF-vdW": 3.14}, "tilt_of_each_tail_degrees": [56, 57], "thickness_Å": 15.1, "gauche_bonds_within_the_cell's_tails": 0, "each_molecule's_bonds_to_the_face_Å": ["C–Ti 2.21, C–Ti 2.54, C–Ti 2.56", "C–Ti 2.17, C–Ti 2.63, C–Ti 2.68"], "packings_relaxed_with_the_potential": 80, "DFT's_other_packings_above_it_eV_per_molecule": [0.07, 0.17]}], "between_the_densities": {"molecules_per_nm²_with_the_lowest_energy_per_molecule": {"rev-vdW-DF2": 3.2, "r²SCAN+rVV10": 3.2, "optB88-vdW": 3.2, "BEEF-vdW": 4.48}, "one_density_is_within_0.05_eV_of_the_lowest_in_every_method": false, "energy_of_each_added_molecule_eV": {"from 3.20 to 3.74 per nm²": {"rev-vdW-DF2": -1.4, "r²SCAN+rVV10": -1.8, "optB88-vdW": -2.3, "BEEF-vdW": -1.7}, "from 3.74 to 4.48 per nm²": {"rev-vdW-DF2": -1.9, "r²SCAN+rVV10": -1.8, "optB88-vdW": -2.6, "BEEF-vdW": -2.6}}, "note": "An added molecule's energy is a small difference between two layers, which magnifies their errors several times."}, "structure_of_one_layer": {"molecules_per_nm²": 4.48, "cell_Å": [[-0.0, 10.77, 0.0], [-4.142, -0.828, 0.0], [0.0, 0.0, 48.0]], "atoms_Å": ["Ti -0.41 2.07 1.00 held", "N -2.49 1.66 1.00 held", "Ti -2.49 1.66 3.11 held", "N -0.41 2.07 3.11 held", "Ti -0.42 2.10 5.23", "N -2.49 1.65 5.25", "Ti -2.49 1.67 7.25", "N -2.89 3.73 7.32", "Ti -2.90 3.73 1.00 held", "N -0.83 4.14 1.00 held", "Ti -0.83 4.14 3.11 held", "N -2.90 3.73 3.11 held", "Ti -2.90 3.73 5.23", "N -0.83 4.15 5.25", "Ti -0.84 4.13 7.49", "N -1.25 6.21 7.35", "Ti -3.73 7.87 1.00 held", "N -1.66 8.28 1.00 held", "Ti -1.66 8.28 3.11 held", "N -3.73 7.87 3.11 held", "Ti -3.73 7.87 5.23", "N -1.66 8.28 5.25", "Ti -1.67 8.29 7.50", "N -2.08 -0.40 7.35", "Ti -2.07 -0.41 1.00 held", "N 0.00 0.00 1.00 held", "Ti 0.00 0.00 3.11 held", "N -2.07 -0.41 3.11 held", "Ti -2.07 -0.45 5.23", "N -0.00 0.00 5.25", "Ti -0.00 -0.01 7.25", "N -0.42 2.05 7.33", "Ti -1.24 6.21 1.00 held", "N -3.31 5.80 1.00 held", "Ti -3.31 5.80 3.11 held", "N -1.24 6.21 3.11 held", "Ti -1.24 6.22 5.25", "N -3.31 5.80 5.26", "Ti -3.31 5.80 7.27", "N -3.72 7.87 7.33", "C -0.55 4.00 9.54", "C 0.02 3.87 10.63", "C 0.71 3.83 11.90", "C 0.88 5.23 12.52", "C 1.51 5.19 13.91", "C 1.61 6.57 14.55", "C 2.22 6.56 15.95", "C 2.29 7.94 16.59", "C 2.89 7.94 18.00", "C 2.93 9.33 18.64", "C 3.52 9.32 20.05", "C 3.57 10.70 20.70", "C 4.15 10.68 22.11", "C 4.21 12.06 22.77", "C 4.79 12.04 24.18", "C 4.86 13.42 24.84", "C 5.42 13.38 26.26", "C 5.50 14.75 26.93", "C 6.03 14.70 28.36", "C 6.11 16.08 29.01", "H 1.71 3.37 11.76", "H 0.17 3.18 12.61", "H 1.49 5.84 11.83", "H -0.11 5.71 12.56", "H 2.51 4.73 13.85", "H 0.90 4.53 14.56", "H 0.60 7.03 14.60", "H 2.21 7.23 13.90", "H 3.24 6.12 15.91", "H 1.63 5.88 16.60", "H 2.89 8.62 15.94", "H 1.28 8.38 16.62", "H 3.91 7.51 17.96", "H 2.29 7.26 18.64", "H 1.91 9.75 18.67", "H 3.53 10.01 18.00", "H 2.92 8.63 20.69", "H 4.54 8.89 20.02", "H 2.55 11.13 20.73", "H 4.17 11.38 20.07", "H 5.17 10.24 22.09", "H 3.54 10.01 22.75", "H 3.20 12.51 22.79", "H 4.83 12.74 22.13", "H 4.17 11.37 24.81", "H 5.80 11.59 24.16", "H 5.49 14.08 24.22", "H 3.85 13.87 24.85", "H 4.78 12.71 26.88", "H 6.42 12.92 26.25", "H 6.14 15.42 26.32", "H 4.49 15.22 26.92", "H 7.03 14.24 28.36", "H 5.38 14.04 28.96", "H 6.76 16.76 28.43", "H 5.11 16.55 29.07", "H 6.51 16.03 30.04", "C -1.50 8.42 9.56", "C -1.10 8.58 10.72", "C -0.58 8.75 12.07", "C -0.44 10.21 12.54", "C 0.00 10.26 14.01", "C 0.19 11.67 14.57", "C 0.54 11.67 16.06", "C 0.78 13.06 16.64", "C 1.08 13.04 18.14", "C 1.36 14.43 18.73", "C 1.64 14.41 20.23", "C 1.93 15.79 20.81", "C 2.24 15.77 22.31", "C 2.53 17.15 22.89", "C 2.86 17.12 24.38", "C 3.15 18.50 24.97", "C 3.49 18.46 26.46", "C 3.76 19.84 27.07", "C 4.12 19.79 28.55", "C 4.36 21.18 29.15", "H 0.42 8.26 12.12", "H -1.22 8.20 12.78", "H 0.29 10.73 11.89", "H -1.40 10.73 12.41", "H 0.95 9.69 14.13", "H -0.75 9.73 14.62", "H -0.73 12.26 14.40", "H 1.00 12.18 14.01", "H 1.43 11.04 16.23", "H -0.29 11.17 16.62", "H 1.63 13.53 16.11", "H -0.10 13.70 16.45", "H 1.95 12.38 18.33", "H 0.23 12.58 18.68", "H 0.49 15.09 18.53", "H 2.22 14.88 18.20", "H 0.78 13.96 20.76", "H 2.50 13.74 20.43", "H 1.07 16.46 20.62", "H 2.79 16.24 20.27", "H 3.10 15.10 22.49", "H 1.38 15.32 22.85", "H 1.66 17.82 22.71", "H 3.38 17.61 22.34", "H 2.01 16.66 24.93", "H 3.73 16.46 24.55", "H 3.98 18.97 24.42", "H 2.27 19.16 24.82", "H 2.67 17.97 27.02", "H 4.38 17.82 26.61", "H 4.58 20.34 26.51", "H 2.86 20.48 26.93", "H 5.03 19.17 28.68", "H 3.32 19.28 29.11", "H 5.17 21.70 28.62", "H 3.45 21.80 29.08", "H 4.64 21.12 30.22"]}, "run_times": ["rev-vdW-DF2 relaxation of a molecule in VASP, with the learned potential PET-MAD-S choosing the steps (58 atoms): 592 s on 32 vCPUs (AMD EPYC).", "single points of a molecule in VASP, in rev-vdW-DF2, optB88-vdW, BEEF-vdW (58 atoms): 453 s on 32 vCPUs (Intel Xeon).", "single points of a molecule in VASP, in r²SCAN+rVV10 (58 atoms): 410 s on 32 vCPUs (AMD EPYC).", "rev-vdW-DF2 relaxation of a molecule in VASP, with the learned potential PET-MAD-S choosing the steps (2 atoms): 160 s on 8 vCPUs (AMD EPYC).", "single points of a molecule in VASP, in rev-vdW-DF2, optB88-vdW, BEEF-vdW (2 atoms): 206 s on 8 vCPUs (AMD EPYC).", "single points of a molecule in VASP, in r²SCAN+rVV10 (2 atoms): 183 s on 8 vCPUs (AMD EPYC).", "search over packings with the learned potential PET-MAD-S and D3, 2 runs (154 to 170 atoms): 640 to 1,303 s each on 32 vCPUs (AMD EPYC).", "rev-vdW-DF2 relaxation in VASP, with the learned potential PET-MAD-S choosing the steps, 11 runs (56 to 170 atoms): 1,347 to 18,215 s each on 32 vCPUs (AMD EPYC, Intel Xeon).", "rev-vdW-DF2 relaxation in VASP, with the learned potential PET-MAD-S choosing the steps, 5 runs (24 to 40 atoms): 1,430 to 3,284 s each on 16 vCPUs (AMD EPYC).", "single points in VASP, in rev-vdW-DF2, optB88-vdW, BEEF-vdW, 5 runs (56 to 170 atoms): 2,139 to 8,509 s each on 32 vCPUs (AMD EPYC, Intel Xeon).", "single points in VASP, in rev-vdW-DF2, optB88-vdW, BEEF-vdW, 3 runs (24 to 40 atoms): 4,108 to 6,665 s each on 16 vCPUs (AMD EPYC).", "single points in VASP, in r²SCAN+rVV10, 6 runs (24 to 170 atoms): 6,192 to 19,600 s each on 32 vCPUs (AMD EPYC).", "single points in VASP, in rev-vdW-DF2, with spin, 3 runs (81 to 170 atoms): 760 to 3,981 s each on 32 vCPUs (AMD EPYC).", "search over packings with the learned potential PET-MAD-S and D3 (81 atoms): 157 s on 16 vCPUs (Intel Xeon)."]}